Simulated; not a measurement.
{"formula": "FrIBr2", "space_group": "R-3m", "property": "orbital make-up of the electronic states", "method": {"name": "r²SCAN+rVV10, with Löwdin's projections of the states", "program": "our DFT code", "known_error": "In our tests on 61 crystals, our DFT code and VASP agreed within 0.05 eV on a centre and 1 point on a share nine times in ten, but another choice of orbitals often changes a share by 10 to 60% of itself, and typically moves a centre by 0.1 eV, or by 0.3 for an early metal's d and 0.7 for a metal's p."}, "notes": ["Our DFT code projects the states on free atoms' orbitals, made orthogonal by Löwdin's method, and our own script averages over energy, so counts and shares are approximate.", "A shell's centre is the mean energy of the middle 80% of its filled states, over all its element's atoms, and its marks are the means around their 10% and 90% points. Its count includes its share of the bonds, so a formally empty shell has one too.", "Energies are from the valence-band top, and states are counted down to −17 eV. A shell may have gaps between its marks, so its centre is a mean and needn't be a level. Weight in a distant band can pull a mark far out, and the centre too.", "The shares of the highest filled and the lowest empty state are means over any states that are degenerate with them. Those within 0.3 eV can differ, since a flatter band nearby can outweigh that state.", "The rest of the states lies in shells that aren't named, such as most elements' outer s, or in no orbital, as between the atoms. Most metals' empty p shells aren't projected on, so their neighbours' counts and shares take in part of that weight.", "These states are calculated without spin–orbit coupling, which would split Br 4p and I 5p.", "The remaining notes are on the crystal's structure and ground state.", "Nearly all the compounds of Fr from which the hull is built are copies of like elements' compounds, so a missing competing phase is likelier than usual.", "The gap of a halide in r²SCAN+rVV10 is typically 25 to 35% too narrow, by our tests.", "With spin–orbit coupling a gap in r²SCAN+rVV10 is usually too narrow, so it needn't be nearer the real one than the gap without."], "values": {"filled_shells": {"I 5p": {"electrons_per_atom": 4.9, "centre_eV": -1.85, "lower_mark_eV": -4.5, "upper_mark_eV": -0.2}, "Br 4p": {"electrons_per_atom": 5.5, "centre_eV": -1.72, "lower_mark_eV": -3.9, "upper_mark_eV": -0.6}}, "shares_within_0.3_eV_of_the_valence_band_top_percent": {"I 5p": 57, "Br 4p": 42, "the rest": 1}, "shares_within_0.3_eV_of_the_conduction_band_bottom_percent": {"I 5p": 49, "Br 4p": 41, "the rest": 10}, "shares_of_the_highest_filled_state_percent": {"I 5p": 58, "Br 4p": 42, "the rest": 1}, "shares_of_the_lowest_empty_state_percent": {"I 5p": 45, "Br 4p": 36, "the rest": 19}}, "structure": {"cell": {"a": 6.524, "c": 12.875}, "sites": [["Fr", "3a", 0, 0, 0], ["I", "3b", 0, 0, 0.5], ["Br", "6c", 0, 0, 0.2893]], "relaxed_in": "r²SCAN+rVV10", "starting_structure": "a guess, made by putting other elements into another crystal's structure, with its cell estimated from like compounds, by learned potentials and a fit to DFT's volumes"}, "ground_state": {"method": "r²SCAN+rVV10", "program": "our DFT code", "energy_above_hull_meV_per_atom": 0, "magnetic_order": "none"}, "run_times": {"this_property": ["Our DFT code, r²SCAN+rVV10 single point with density of states (4 atoms, 5×5×5 k-mesh, 11×11×11 k-mesh for the density of states): 9 s on 16 vCPUs (Intel Xeon)."]}}